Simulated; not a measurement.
{"material": "P4/mmm FePt(100) on P4₂/nmc HfO₂(001)", "family": "metals on semiconductors and insulators", "design": {"substrate": "HfO2 P4_2/nmc", "film": "FePt", "fit": 1}, "method": "One abrupt interface between two stoichiometric slabs in vacuum, at 0 K, with the film strained to the substrate. Indices are on the axes of each space group's standard setting. Each crystal was relaxed beforehand in r²SCAN+rVV10 in VASP. The learned potential PET-MAD ranked its faces and endings, and with D3 chose the arrangement, and but for magnetic metals and some other magnets set the film's thinning and inner displacements and each slab's far face, which DFT holds as they are. r²SCAN+rVV10 in our DFT code (PAW, 480 eV, dipole correction) relaxed up to 6 Å on each side of the interface, and the same atoms of each slab alone, for up to three pairs of endings. The values are those of the pair with the highest work of separation less the cost of its two cuts, which is the potential's less what the bare slabs gain in DFT. Band edges are those of the unstrained bulk crystals in HSE06, plus any spin–orbit shift from r²SCAN in VASP, lined up by the atoms' potentials in each slab's middle, and followed to the interface along any field there.", "check_against_measurements": {"summary": "The barriers were compared with published measurements on 249 pairs, whatever face was measured and with a pair's two barriers related by its measured gap, and were 0.45 eV off for electrons and 0.53 for holes (root mean square), with the largest misses on wide gaps. Their differences between two substrates under one metal beat predicting none, though for electrons only narrowly without the gaps of over 5 eV, but those between two metals on one substrate didn't: they were 0.44 eV off against 0.38, though 70% of those measured at 0.2 eV or more had the right sign. The works were compared with those of 62 pairs, mostly from liquid drops on ceramics or glass and then raised by 28% (the median by which the solid metals' calculated surface energies exceed their liquids' measured surface tensions), and were 0.76 J/m² too high on average, most of all on nitrides, SiC and diamond, and their differences were worse than predicting none (1.04 against 0.54 J/m²). The dipole is unchecked. Where two metals' barriers were calculated to differ by 0.65 eV or more, the measured difference was typically a third of that, so a ranking of metals is the calculation's, and may not hold in real contacts. The 25 electron barriers that were calculated at 0.6 eV or less, with 1.5 eV or more for holes, were 0.5 eV too low on average. About a fifth of the library was added after this comparison: most of its magnets, ordered alloys and semimetals, every crystal of over 24 atoms, and those with Pr, Nd or a noble gas. Eleven electron barriers with those metals, seven of them Cr's, were then 0.77 eV off, or 0.43 without Cr on BN, which was 2.2 eV too low. Three more were stopped unfinished.", "properties": {"electron barrier": {"bar": "missed, with an error in a change of substrate of 0.63 eV, against a bar of 0.40 and 1.31 for predicting no change", "least_change_taken_as_resolved": "0.65 eV"}, "hole barrier": {"bar": "missed, with an error in a change of substrate of 0.80 eV, against a bar of 0.40 and 1.71 for predicting no change", "least_change_taken_as_resolved": "0.8 eV"}}, "failed": {"a barrier's change between two metals on one substrate": "an error of 0.44 eV, against a bar of 0.40 and 0.38 for predicting no change", "work of separation": "an error in a change of 1.04 J/m², against a bar of 0.45 and 0.54 for predicting no change"}}, "known_limit": "Against measurements of liquid metals on crystals with a gap, this method's works of separation did worse than predicting no change. They are those of ideal, clean faces, and can be many times the measured ones, above all on diamond, SiC and nitrides.", "warnings": ["Nothing tests how far the two crystals would react in time, or whether this interface could be grown. Other faces, endings or oxygen contents can give very different values."], "substrate": {"formula": "HfO2", "space_group": "P4_2/nmc", "lattice_lengths_A": [3.564, 3.564, 5.152], "face": "(001)", "cells_in_the_ending": 1, "outer_planes_before_relaxing": "O, Hf at 1.0 Å, O at 2.1 Å, O at 2.6 Å", "on_the_relaxed_bare_face": "each element's outermost atom lies at a depth of 0.0 Å for O and 0.9 Å for Hf", "hse06_gap_eV": 6.3, "r2scan_rvv10_gap_without_spin_orbit_coupling_eV": 5.16, "spin_orbit_coupling_included": true, "bare_ionisation_energy_eV": 9.05, "bare_electron_affinity_eV": 2.74}, "film": {"formula": "FePt", "space_group": "P4/mmm", "lattice_lengths_A": [2.727, 2.727, 3.709], "face": "(100)", "cells_in_the_ending": 1, "outer_planes_before_relaxing": "Fe, Pt at 1.4 Å, Fe at 2.7 Å", "on_the_relaxed_bare_face": "each element's outermost atom lies at a depth of 0.0 Å for Fe and 1.2 Å for Pt", "note": "The lattice lengths are the unstrained crystal's, and the bare levels the strained film's.", "bare_work_function_eV": 3.76}, "fit": "4 cells of FePt(100) on 3 of HfO₂(001), with [001] along [100], in 38.1 Å² and 103 atoms; the film is strained by −2.0% and −3.9% in the plane and +3.2% along its normal", "values": {"electron_barrier_eV": 1.61, "hole_barrier_eV": 4.7, "work_of_separation_J_per_m2": 1.55, "shortest_distance_across_A": 1.98, "interface_dipole_eV": -0.59}, "standard_errors": {}, "definitions": {"electron_barrier_eV": "The substrate's conduction edge less the Fermi level.", "hole_barrier_eV": "The Fermi level less the substrate's valence edge.", "work_of_separation_J_per_m2": "The energy to part the interface into two relaxed slabs, with the film still strained.", "shortest_distance_across_A": "The shortest distance between an atom of the substrate and one of the film.", "interface_dipole_eV": "How far joining raises the film's levels against the substrate's, from where a common vacuum level puts them."}, "search": ["the learned potential PET-MAD, with D3's dispersion, relaxed 32 placings of 2 pairs of endings, and has a work of separation of 3.15 J/m² for this one", "HfO₂ ends, before relaxing and in one cell of its face, in O, Hf at 1.0 Å, O at 2.1 Å, O at 2.6 Å", "FePt ends, before relaxing and in one cell of its face, in Fe, Pt at 1.4 Å, Fe at 2.7 Å", "FePt's (100) is (110) on the fcc-like axes that are often used for it", "the potential has no spin, and was given Cr in place of Fe", "in the search, ferromagnetic FePt kept its bulk's structure throughout"], "other_endings": [], "bonding": "shortest distance across 1.98 Å (Fe–O, the film's atom first); contacts within 1.17 times their covalent radii and 0.7 Å of both atoms' shortest: Fe–O 15.7 per nm² at 1.98–2.17 Å", "structure": {"cell_A": [[3.564, 0.0, 0.0], [0.0, 10.693, 0.0], [0.0, 0.0, 44.8]], "symbols": "O Hf O O Hf O O Hf O O Hf O O Hf O O Hf O O Hf O O Hf O O Hf O O Hf O O Hf O O Hf O O Hf O O Hf O O Hf O O Hf O O Hf O O Hf O O Hf O O Hf O O Hf O Pt Fe Pt Fe Pt Fe Pt Fe Pt Fe Pt Fe Pt Fe Pt Fe Pt Fe Pt Fe Pt Fe Pt Fe Pt Fe Pt Fe Pt Fe Pt Fe Pt Fe Pt Fe Pt Fe Pt Fe", "substrate_atoms": 63, "positions_from_the_learned_potential_A": [[1.76, 0.01, 6.63], [1.76, 1.79, 7.58], [3.54, 1.79, 8.51], [1.76, 0.01, 9.24], [3.54, 0.0, 10.21], [3.56, 1.78, 11.21], [1.78, 0.0, 11.81], [1.78, 1.78, 12.82], [0.0, 1.78, 13.86], [1.78, 0.0, 14.36], [0.0, 0.0, 15.4], [0.0, 1.78, 16.44], [1.78, 0.0, 16.94], [1.78, 1.78, 17.98], [0.0, 1.8, 19.06], [1.78, 0.03, 19.54], [0.0, 0.04, 20.53], [0.0, 1.82, 21.66], [1.79, 0.01, 22.12], [1.78, 1.78, 23.15], [0.0, 1.01, 24.07], [1.76, 3.57, 6.63], [1.76, 5.35, 7.58], [3.54, 5.36, 8.51], [1.76, 3.57, 9.24], [3.54, 3.56, 10.21], [3.56, 5.35, 11.21], [1.78, 3.56, 11.81], [1.78, 5.35, 12.82], [0.0, 5.35, 13.86], [1.78, 3.56, 14.36], [0.0, 3.56, 15.4], [0.0, 5.35, 16.44], [1.78, 3.56, 16.94], [1.78, 5.35, 17.98], [0.0, 5.37, 19.06], [1.78, 3.59, 19.58], [0.0, 3.58, 20.58], [0.0, 5.34, 21.67], [1.79, 3.58, 22.22], [1.78, 5.38, 23.16], [0.0, 6.2, 24.07], [1.76, 7.14, 6.63], [1.76, 8.92, 7.58], [3.54, 8.92, 8.51], [1.76, 7.14, 9.24], [3.54, 7.13, 10.21], [3.56, 8.91, 11.21], [1.78, 7.13, 11.81], [1.78, 8.91, 12.82], [0.0, 8.91, 13.86], [1.78, 7.13, 14.36], [0.0, 7.13, 15.4], [0.0, 8.91, 16.44], [1.78, 7.13, 16.94], [1.78, 8.91, 17.98], [0.0, 8.93, 19.03], [1.78, 7.14, 19.53], [0.0, 7.12, 20.53], [0.0, 8.93, 21.56], [1.79, 7.15, 22.1], [1.77, 8.92, 23.02], [3.56, 8.96, 24.07], [1.78, 0.94, 38.17], [0.0, 10.29, 36.76], [1.78, 0.94, 35.35], [0.0, 10.29, 33.95], [1.78, 0.94, 32.54], [0.0, 10.29, 31.13], [1.78, 0.94, 29.72], [0.0, 10.29, 28.31], [1.78, 0.94, 26.91], [0.0, 10.29, 25.5], [1.78, 3.61, 38.17], [0.0, 2.27, 36.76], [1.78, 3.61, 35.35], [0.0, 2.27, 33.95], [1.78, 3.61, 32.54], [0.0, 2.27, 31.13], [1.78, 3.61, 29.72], [0.0, 2.27, 28.31], [1.78, 3.61, 26.91], [0.0, 2.27, 25.5], [1.78, 6.28, 38.17], [0.0, 4.95, 36.76], [1.78, 6.28, 35.35], [0.0, 4.95, 33.95], [1.78, 6.28, 32.54], [0.0, 4.95, 31.13], [1.78, 6.28, 29.72], [0.0, 4.95, 28.31], [1.78, 6.28, 26.91], [0.0, 4.95, 25.5], [1.78, 8.96, 38.17], [0.0, 7.62, 36.76], [1.78, 8.96, 35.35], [0.0, 7.62, 33.95], [1.78, 8.96, 32.54], [0.0, 7.62, 31.13], [1.78, 8.96, 29.72], [0.0, 7.62, 28.31], [1.78, 8.96, 26.91], [0.0, 7.62, 25.5]], "relaxed_positions_A": [[1.76, 0.01, 6.63], [1.76, 1.79, 7.58], [3.54, 1.79, 8.51], [1.76, 0.01, 9.24], [3.54, 0.0, 10.21], [3.56, 1.78, 11.21], [1.78, 0.0, 11.81], [1.78, 1.78, 12.82], [0.0, 1.78, 13.86], [1.78, 0.0, 14.36], [0.0, 0.0, 15.4], [0.0, 1.78, 16.44], [1.78, 0.0, 16.94], [1.78, 1.78, 17.98], [0.0, 1.79, 19.01], [1.78, 0.03, 19.54], [-0.0, 0.05, 20.56], [0.0, 1.82, 21.6], [1.78, 0.02, 22.15], [1.79, 1.8, 23.2], [0.0, 1.14, 24.04], [1.76, 3.57, 6.63], [1.76, 5.35, 7.58], [3.54, 5.36, 8.51], [1.76, 3.57, 9.24], [3.54, 3.56, 10.21], [3.56, 5.35, 11.21], [1.78, 3.56, 11.81], [1.78, 5.35, 12.82], [0.0, 5.35, 13.86], [1.78, 3.56, 14.36], [0.0, 3.56, 15.4], [0.0, 5.35, 16.44], [1.78, 3.56, 16.94], [1.78, 5.35, 17.98], [0.0, 5.36, 19.01], [1.78, 3.58, 19.57], [-0.0, 3.58, 20.59], [0.0, 5.34, 21.61], [1.78, 3.58, 22.23], [1.78, 5.37, 23.21], [0.0, 6.06, 24.04], [1.76, 7.14, 6.63], [1.76, 8.92, 7.58], [3.54, 8.92, 8.51], [1.76, 7.14, 9.24], [3.54, 7.13, 10.21], [3.56, 8.91, 11.21], [1.78, 7.13, 11.81], [1.78, 8.91, 12.82], [0.0, 8.91, 13.86], [1.78, 7.13, 14.36], [0.0, 7.13, 15.4], [0.0, 8.91, 16.44], [1.78, 7.13, 16.94], [1.78, 8.91, 17.98], [0.0, 8.92, 18.99], [1.78, 7.13, 19.54], [-0.0, 7.11, 20.56], [0.0, 8.92, 21.53], [1.78, 7.14, 22.14], [1.78, 8.92, 23.04], [3.56, 8.95, 24.05], [1.78, 0.93, 38.23], [0.0, 10.29, 36.82], [1.78, 0.93, 35.41], [0.0, 10.29, 34.0], [1.78, 0.93, 32.59], [0.0, 10.29, 31.19], [1.78, 0.93, 29.8], [0.0, 10.29, 28.36], [1.78, 0.94, 26.95], [0.0, 10.34, 25.61], [1.78, 3.6, 38.23], [0.0, 2.27, 36.82], [1.78, 3.6, 35.41], [0.0, 2.27, 34.0], [1.78, 3.6, 32.59], [0.0, 2.27, 31.19], [1.78, 3.6, 29.81], [0.0, 2.26, 28.42], [1.78, 3.6, 27.04], [-0.0, 2.39, 25.58], [1.78, 6.28, 38.23], [0.0, 4.94, 36.82], [1.78, 6.28, 35.41], [0.0, 4.94, 34.0], [1.78, 6.28, 32.59], [0.0, 4.94, 31.19], [1.78, 6.28, 29.8], [0.0, 4.95, 28.42], [1.78, 6.27, 26.95], [0.0, 4.82, 25.59], [1.78, 8.95, 38.23], [0.0, 7.61, 36.82], [1.78, 8.95, 35.41], [0.0, 7.61, 34.0], [1.78, 8.95, 32.59], [0.0, 7.61, 31.19], [1.78, 8.95, 29.78], [0.0, 7.61, 28.36], [1.78, 8.95, 26.91], [0.0, 7.55, 25.61]], "largest_force_eV_per_A": 0.075}, "run_times": ["structure search with the learned potential PET-MAD and D3 (103 atoms): 211 s on 16 vCPUs (AMD EPYC).", "r²SCAN+rVV10 potentials and edges of a bulk crystal in our DFT code (6 atoms): 4 s on 16 vCPUs (AMD EPYC).", "HSE06 band edges of a bulk crystal in our DFT code (6 atoms): 7 s on 16 vCPUs (AMD EPYC).", "r²SCAN+rVV10 relaxation of a slab in our DFT code, 3 runs (40 to 103 atoms): 99 to 1,528 s each on 16 vCPUs (AMD EPYC, Intel Xeon).", "r²SCAN+rVV10 single point of a slab in our DFT code (103 atoms): 361 s on 60 vCPUs (AMD EPYC).", "r²SCAN+rVV10 single point of a slab in our DFT code, 2 runs (40 to 63 atoms): 24 to 155 s each on 16 vCPUs (AMD EPYC)."]}